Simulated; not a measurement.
{"series": "Adsorption of ammonia and the primary amines, RNH2, on β-Si₃N₄(0001) with 6.0 F and 6.0 NH per nm²", "what_changes": "the group R", "about": "These values are gathered from the members' own records, and the series may have further members that aren't given here. A pair of members is compared in the methods that have both. The methods disagree on it if two put it in opposite orders, each by more than any stated margin, and it's otherwise too close to tell if one is within that margin. Signs are counted likewise. A percentage is null where the mean size is within the margin. Agreement between methods doesn't show that they're right.", "quantities": [{"quantity": "adsorption energy, in eV", "methods_and_checks": ["Plane-wave PAW DFT, with one adsorbate in a periodic slab's cell. A learned potential proposed the poses, r²SCAN+rVV10 relaxed the best, and the other functionals took its lowest structure, which they relaxed again on metals and left as it was elsewhere, so another form may be lower in them. Each value is for the lowest structure found in which the adsorbate stays whole, counted from the clean slab and the free adsorbate, and is negative for binding. A member that reacted in every start, or in effect in its lowest structure, is missing. Reactions weren't searched for and no barrier was calculated, so a member with no remark on a lower product may be only metastable too. Members can also differ in their cell, as each one's coverage shows, and unlike surfaces in their slab's thickness and in how fully they're ended."], "members": [{"member": "NH3", "note": "0.7 per nm²; no bond to the surface; its class is unchecked against measurements", "r²SCAN+rVV10": -0.44, "rev-vdW-DF2": -0.39, "RPBE-D3": -0.41, "HSE06-D3": -0.42, "ωB97M-V": -0.44}, {"member": "BuNH2", "note": "0.7 per nm²; hydrogen-bonded; its class is unchecked against measurements", "r²SCAN+rVV10": -0.62, "rev-vdW-DF2": -0.55, "RPBE-D3": -0.55, "HSE06-D3": -0.62, "ωB97M-V": -0.64}, {"member": "aniline", "note": "0.7 per nm²; hydrogen-bonded; its class is unchecked against measurements", "r²SCAN+rVV10": -0.66, "rev-vdW-DF2": -0.58, "RPBE-D3": -0.6, "HSE06-D3": -0.7, "ωB97M-V": -0.69}], "agreement": {"margin": 0.05, "all methods": {"on_each_member's_sign": {"agree": 3, "disagree": 0}, "on_each_pair's_order": {"agree": 2, "disagree": 0, "too_close_to_tell": 1}}, "rev-vdW-DF2 against r²SCAN+rVV10": {"on_each_member's_sign": {"agree": 3, "disagree": 0}, "on_each_pair's_order": {"agree": 2, "disagree": 0, "too_close_to_tell": 1}, "mean_difference": 0.0667, "mean_absolute_difference_as_percent_of_the_mean_size": 11.6, "mean_absolute_difference_in_changes_between_members_as_percent_of_their_mean_size": 13.6}, "RPBE-D3 against r²SCAN+rVV10": {"on_each_member's_sign": {"agree": 3, "disagree": 0}, "on_each_pair's_order": {"agree": 2, "disagree": 0, "too_close_to_tell": 1}, "mean_difference": 0.0533, "mean_absolute_difference_as_percent_of_the_mean_size": 9.3, "mean_absolute_difference_in_changes_between_members_as_percent_of_their_mean_size": 18.2}, "HSE06-D3 against r²SCAN+rVV10": {"on_each_member's_sign": {"agree": 3, "disagree": 0}, "on_each_pair's_order": {"agree": 2, "disagree": 0, "too_close_to_tell": 1}, "mean_difference": -0.00667, "mean_absolute_difference_as_percent_of_the_mean_size": 3.5, "mean_absolute_difference_in_changes_between_members_as_percent_of_their_mean_size": 27.3}, "ωB97M-V against r²SCAN+rVV10": {"on_each_member's_sign": {"agree": 3, "disagree": 0}, "on_each_pair's_order": {"agree": 2, "disagree": 0, "too_close_to_tell": 1}, "mean_difference": -0.0167, "mean_absolute_difference_as_percent_of_the_mean_size": 2.9, "mean_absolute_difference_in_changes_between_members_as_percent_of_their_mean_size": 13.6}}}]}